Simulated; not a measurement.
{"material": "amorphous Al₃₇Mg₃₀Ta₂₁Si₁₂ oxide", "family": "silicate, aluminate and oxynitride glasses", "design": {"Al": 37, "Mg": 30, "Sr": 0, "La": 0, "Y": 0, "Sc": 0, "Ta": 21, "Ti": 0, "nitrogen": 0}, "nominal_atomic_percent": {"Al": 14.12, "Mg": 11.45, "Ta": 8.02, "Si": 4.58, "O": 61.83}, "method": "One small cell of this glass, which a learned potential quenched from the melt. r²SCAN in the DFT code relaxed the atoms without spin, in a cell whose volume the potential had set, and HSE06 was run on the result. A gap lies between a cell's highest filled and lowest empty levels at Γ, so tail and defect states count. The formation energy is from the elements' crystals and O₂ and N₂ molecules, with no correction. The quench is many orders of magnitude faster than any real melt's, and the glass has no hydrogen or pores, so a deposited film may be denser or lighter. This composition may crystallise or unmix when it is really melted.", "check_against_measurements": "None of these values has been checked against measurements.", "atoms_in_the_cell": {"Al": 11, "Mg": 9, "O": 51, "Si": 4, "Ta": 7}, "shows_crystalline_order": false, "formation_energy_ev_per_atom": -3.017, "r2scan_gap_ev": 3.714, "hse06_gap_ev": 4.887, "relaxation": {"converged": true, "steps": 11, "energy_change_ev": -0.235, "largest_force_left_ev_per_angstrom": 0.037}, "structure_from_the_learned_potential": {"cubic_cell_side_angstrom": 10.109, "positions_angstrom": {"Al": [[4.485, 6.031, 2.771], [3.372, 0.578, 2.476], [9.721, 1.976, 6.949], [5.058, 4.084, 5.205], [2.027, 3.235, 1.959], [6.247, 9.92, 7.616], [6.839, 2.747, 6.813], [6.739, 6.082, 0.744], [0.366, 1.837, 9.635], [8.782, 2.947, 4.535], [8.669, 5.927, 4.708]], "Mg": [[6.89, 8.6, 9.946], [4.406, 6.76, 9.392], [6.722, 3.826, 2.506], [0.784, 0.825, 3.831], [7.412, 2.069, 9.502], [3.387, 8.319, 3.953], [2.339, 3.665, 9.019], [9.62, 4.326, 0.919], [6.613, 6.13, 7.354]], "O": [[6.949, 1.9, 2.992], [7.832, 1.826, 5.582], [9.022, 2.135, 0.606], [6.331, 1.507, 7.938], [4.508, 0.176, 3.718], [9.969, 9.821, 2.071], [0.775, 2.824, 8.099], [5.196, 7.598, 3.384], [7.605, 7.203, 4.286], [0.848, 7.049, 1.705], [3.126, 5.383, 8.71], [7.693, 9.007, 8.114], [7.795, 4.868, 1.294], [0.191, 6.364, 4.211], [5.236, 4.67, 3.572], [6.169, 4.359, 6.554], [2.82, 6.434, 3.284], [2.822, 0.104, 7.452], [9.497, 0.767, 8.38], [6.56, 6.709, 9.245], [1.16, 5.63, 6.965], [9.886, 3.427, 5.829], [8.334, 3.108, 7.823], [0.472, 0.835, 5.881], [1.193, 3.144, 0.436], [8.492, 5.878, 6.532], [5.129, 9.382, 8.92], [7.366, 0.247, 0.542], [4.744, 6.829, 7.31], [3.724, 2.191, 9.114], [9.713, 5.163, 9.253], [1.054, 4.575, 2.508], [0.087, 8.589, 7.174], [3.638, 3.51, 1.335], [2.217, 1.796, 2.913], [9.767, 8.613, 9.739], [1.883, 9.475, 4.449], [7.146, 7.635, 1.6], [5.306, 2.338, 5.309], [8.049, 4.413, 4.037], [4.975, 6.034, 1.103], [7.225, 9.582, 3.288], [4.235, 0.908, 0.972], [2.643, 7.722, 6.013], [2.624, 9.158, 2.094], [6.026, 2.925, 0.479], [9.477, 1.984, 3.273], [3.498, 4.636, 5.724], [2.713, 8.416, 9.711], [6.067, 9.698, 5.911], [1.556, 0.517, 10.029]], "Si": [[1.218, 6.109, 3.02], [6.796, 7.97, 3.164], [9.277, 9.24, 8.341], [4.507, 2.497, 0.451]], "Ta": [[1.586, 9.359, 6.284], [3.064, 6.005, 6.879], [9.707, 4.728, 7.489], [1.143, 8.749, 0.934], [6.102, 0.804, 4.494], [3.395, 0.075, 9.258], [8.363, 0.839, 2.005]]}}, "structure_relaxed_by_dft": {"cubic_cell_side_angstrom": 10.109, "positions_angstrom": {"Al": [[4.516, 6.065, 2.774], [3.351, 0.577, 2.427], [9.837, 1.987, 7.013], [5.009, 4.072, 5.188], [2.068, 3.248, 1.972], [6.216, 9.915, 7.574], [6.916, 2.751, 6.87], [6.775, 6.089, 0.758], [0.401, 1.852, 9.694], [8.795, 2.952, 4.575], [8.707, 5.94, 4.705]], "Mg": [[6.919, 8.595, 9.935], [4.494, 6.721, 9.393], [6.748, 3.863, 2.556], [0.769, 0.81, 3.833], [7.437, 2.021, 9.486], [3.423, 8.368, 3.948], [2.366, 3.7, 9.025], [9.614, 4.314, 0.938], [6.634, 6.075, 7.347]], "O": [[6.861, 1.896, 2.884], [7.652, 1.894, 5.481], [9.028, 2.143, 0.638], [6.333, 1.491, 7.918], [4.47, 0.108, 3.658], [9.93, 9.803, 2.072], [0.81, 2.829, 8.163], [5.223, 7.622, 3.388], [7.645, 7.201, 4.243], [0.845, 7.059, 1.737], [3.207, 5.392, 8.72], [7.68, 9.028, 8.093], [7.81, 4.88, 1.333], [0.245, 6.377, 4.252], [5.274, 4.727, 3.591], [6.138, 4.279, 6.536], [2.848, 6.472, 3.302], [2.77, 0.159, 7.455], [9.538, 0.751, 8.399], [6.588, 6.699, 9.248], [1.205, 5.57, 7.073], [9.891, 3.387, 5.867], [8.374, 3.068, 7.853], [0.442, 0.822, 5.881], [1.21, 3.186, 0.463], [8.496, 5.834, 6.532], [5.105, 9.358, 8.886], [7.383, 0.246, 0.506], [4.808, 6.808, 7.278], [3.683, 2.181, 9.126], [9.621, 5.139, 9.264], [1.101, 4.587, 2.549], [0.045, 8.566, 7.138], [3.693, 3.469, 1.381], [2.188, 1.775, 2.887], [9.756, 8.579, 9.714], [1.848, 9.441, 4.467], [7.155, 7.656, 1.589], [5.069, 2.327, 5.079], [8.115, 4.422, 4.028], [5.007, 6.051, 1.11], [7.222, 9.607, 3.292], [4.254, 0.877, 0.937], [2.627, 7.749, 6.097], [2.567, 9.158, 2.1], [6.034, 2.932, 0.371], [9.415, 1.93, 3.32], [3.482, 4.704, 5.71], [2.691, 8.435, 9.714], [5.984, 9.743, 5.874], [1.553, 0.514, 10.087]], "Si": [[1.257, 6.119, 3.052], [6.82, 7.995, 3.156], [9.27, 9.236, 8.322], [4.529, 2.477, 0.421]], "Ta": [[1.552, 9.361, 6.289], [3.119, 6.042, 6.907], [9.729, 4.726, 7.512], [1.084, 8.753, 0.953], [6.022, 0.86, 4.456], [3.371, 0.064, 9.243], [8.308, 0.841, 2.01]]}}, "run_times": ["a learned potential's quench at 7 K/ps in LAMMPS, 4 melts to a run, 4 runs (398 to 399 atoms): 2,911 to 4,541 s each on 4 vCPUs (AMD EPYC, Intel Xeon).", "a learned potential's quench of 6 small cells in LAMMPS (81 atoms): 286 s on 4 vCPUs (AMD EPYC).", "r²SCAN relaxation, 6 runs (79 to 82 atoms): 32 to 141 s each on 16 vCPUs (AMD EPYC, Intel Xeon).", "r²SCAN single point, 6 runs (79 to 82 atoms): 5 to 8 s each on 16 vCPUs (AMD EPYC, Intel Xeon).", "HSE06 single point, 6 runs (79 to 82 atoms): 13 to 29 s each on 16 vCPUs (AMD EPYC, Intel Xeon)."]}